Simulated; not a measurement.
{"material": "P4/ncc Sr₃SiO₅(110) on Cmc2₁ Zn₂PN₃(100)", "family": "junctions of semiconductors and insulators", "design": {"substrate": "Zn2PN3", "film": "Sr3SiO5", "fit": 1}, "method": "One abrupt interface between two stoichiometric slabs in vacuum, at 0 K, with the film strained to the substrate. Indices are on the axes of each space group's standard setting. Each crystal was relaxed beforehand in r²SCAN+rVV10 in VASP. The learned potential PET-MAD ranked its faces and endings, and with D3 chose the arrangement, and but for magnetic metals and some other magnets set the film's thinning and inner displacements and each slab's far face, which DFT holds as they are. r²SCAN+rVV10 in our DFT code (PAW, 480 eV, dipole correction) relaxed up to 6 Å on each side of the interface, and the same atoms of each slab alone, for up to three pairs of endings. The values are those of the pair with the highest work of separation less the cost of its two cuts, which is the potential's less what the bare slabs gain in DFT. Band edges are those of the unstrained bulk crystals in HSE06, plus any spin–orbit shift from r²SCAN in VASP, lined up by the atoms' potentials in each slab's middle, and followed to the interface along any field there.", "check_against_measurements": {"summary": "The valence offsets were compared with published measurements on 103 pairs, whatever face was measured, and the conduction offsets on 40, many of them derived from measured gaps. They were 0.91 and 0.93 eV off (root mean square). Half of the valence offsets were within 0.38 eV, but 19 missed by over 1 eV, and the worst by 3.9 eV. Sorted afterwards, those with a face that is said to be made neutral by a partly filled plane, or with a warning of a field, did no better than predicting no change, and those with a gap of over 6 eV were about 1.2 eV off. The work and the dipole are unchecked. About a fifth of the library was added after this comparison: most of its magnets, ordered alloys and semimetals, every crystal of over 24 atoms, and those with Pr, Nd or a noble gas.", "properties": {"valence offset": {"bar": "missed, with a mean error in a change of 0.92 eV, against a bar of 0.35 and 1.76 for predicting no change", "least_change_taken_as_resolved": "0.95 eV"}, "conduction offset": {"bar": "missed, with a mean error in a change of 0.70 eV, against a bar of 0.35 and 1.42 for predicting no change", "least_change_taken_as_resolved": "0.95 eV"}}}, "warnings": ["Only those faces of Sr₃SiO₅ that have small cells were tried, so it may have one of lower energy.", "Nothing tests how far the two crystals would react in time, or whether this interface could be grown. Other faces, endings or oxygen contents can give very different values."], "caution": "Some of these results are doubtful; see the notes after them.", "substrate": {"formula": "Zn2PN3", "space_group": "Cmc2_1", "lattice_lengths_A": [9.309, 5.438, 4.92], "face": "(100)", "cells_in_the_ending": 1, "outer_planes_before_relaxing": "Zn₂N₂, P₂N₂ at 1.5 Å, Zn₂N₂ at 3.0 Å", "on_the_relaxed_bare_face": "each element's outermost atom lies at a depth of 0.0 Å for N, 0.1 Å for Zn and 1.3 Å for P", "hse06_gap_eV": 4.21, "r2scan_rvv10_gap_without_spin_orbit_coupling_eV": 3.13, "spin_orbit_coupling_included": true, "bare_ionisation_energy_eV": 6.09, "bare_electron_affinity_eV": 1.87}, "film": {"formula": "Sr3SiO5", "space_group": "P4/ncc", "lattice_lengths_A": [6.902, 6.902, 10.787], "face": "(110)", "cells_in_the_ending": 1, "outer_planes_before_relaxing": "Sr₂O₂, Sr₂ at 0.6 Å, O₄ at 1.2 Å, Sr₄Si₄O₄ at 2.4 Å (the cut goes through a plane of Sr₄O₄, and leaves it partly filled, with Sr₂O₂)", "on_the_relaxed_bare_face": "each element's outermost atom lies at a depth of 0.0 Å for O, 0.2 Å for Sr and 2.2 Å for Si", "note": "The lattice lengths are the unstrained crystal's, and the bare levels the strained film's.", "hse06_gap_eV": 5.61, "r2scan_rvv10_gap_without_spin_orbit_coupling_eV": 4.64, "spin_orbit_coupling_included": true, "bare_ionisation_energy_eV": 4.8, "bare_electron_affinity_eV": -0.81}, "fit": "1 cell of Sr₃SiO₅(110) on 4 of Zn₂PN₃(100), with [1-10] along [001], in 107.0 Å² and 336 atoms; the film is strained by +0.8% and +0.8% in the plane and −0.5% along its normal", "values": {"valence_offset_eV": -0.83, "conduction_offset_eV": 0.57, "work_of_separation_J_per_m2": 1.22, "shortest_distance_across_A": 1.92, "interface_dipole_eV": -2.11, "alignment": "straddling (type I), with the lower conduction edge in Zn₂PN₃ and the higher valence edge in Zn₂PN₃"}, "standard_errors": {}, "definitions": {"valence_offset_eV": "The film's valence edge less the substrate's.", "conduction_offset_eV": "The film's conduction edge less the substrate's.", "work_of_separation_J_per_m2": "The energy to part the interface into two relaxed slabs, with the film still strained.", "shortest_distance_across_A": "The shortest distance between an atom of the substrate and one of the film.", "interface_dipole_eV": "How far joining raises the film's levels against the substrate's, from where a common vacuum level puts them."}, "search": ["the learned potential PET-MAD, with D3's dispersion, relaxed 30 placings of 2 pairs of endings, and has a work of separation of 1.27 J/m² for this one", "Zn₂PN₃ ends, before relaxing and in one cell of its face, in Zn₂N₂, P₂N₂ at 1.5 Å, Zn₂N₂ at 3.0 Å", "Sr₃SiO₅ ends, before relaxing and in one cell of its face, in Sr₂O₂, Sr₂ at 0.6 Å, O₄ at 1.2 Å, Sr₄Si₄O₄ at 2.4 Å (the cut goes through a plane of Sr₄O₄, and leaves it partly filled, with Sr₂O₂)"], "other_endings": ["in the same DFT with Sr₃SiO₅ ending in Sr, Sr₂O₂ at 0.6 Å, Sr at 1.3 Å, O₄ at 1.8 Å (the cut goes through a plane of Sr₂, and leaves it partly filled, with Sr), which ranks 0.09 J/m² behind: valence offset −0.56 eV, conduction offset +0.84 eV, dipole −2.68 eV and work of separation 1.14 J/m², with a bare ionisation energy of 3.97 eV for Sr₃SiO₅ and O–Zn nearest across (its joined cell's furthest atom, of O, moved 1.60 Å; less sure, for states deep in a bare slab's gap and a rearranged joined cell)"], "bonding": "shortest distance across 1.92 Å (O–Zn, the film's atom first); contacts within 1.17 times their covalent radii and 0.7 Å of both atoms' shortest: O–Zn 3.7 per nm² at 1.92–2.12 Å, Sr–N 3.7 per nm² at 2.43–2.48 Å", "structure": {"cell_A": [[9.84, 0.0, 0.0], [0.0, 10.876, 0.0], [0.0, 0.0, 51.2]], "symbols": "Zn Zn N N P P N N N N Zn Zn Zn Zn N N P P N N N N Zn Zn Zn Zn N N P P N N N N Zn Zn Zn Zn N N P P N N N N Zn Zn Zn Zn N N P P N N N N Zn Zn Zn Zn N N P P N N N N Zn Zn Zn Zn N N P P N N N N Zn Zn Zn Zn N N P P N N N N Zn Zn Zn Zn N N P P N N N N Zn Zn Zn Zn N N P P N N N N Zn Zn Zn Zn N N P P N N N N Zn Zn Zn Zn N N P P N N N N Zn Zn Zn Zn N N P P N N N N Zn Zn Zn Zn N N P P N N N N Zn Zn Zn Zn N N P P N N N N Zn Zn Zn Zn N N P P N N N N Zn Zn Sr Sr O O Sr Sr O O O O O O O O Sr Sr Sr Sr Si Si Si Si O O O O O O O O Sr Sr Sr Sr Sr Sr O O O O Sr Sr O O O O O O O O Sr Sr Sr Sr Si Si Si Si O O O O O O O O Sr Sr Sr Sr Sr Sr O O O O Sr Sr O O O O O O O O Sr Sr Sr Sr Si Si Si Si O O O O O O O O Sr Sr Sr Sr Sr Sr O O O O Sr Sr O O O O O O O O Sr Sr Sr Sr Si Si Si Si O O O O O O O O Sr Sr Sr Sr O O", "substrate_atoms": 192, "positions_from_the_learned_potential_A": [[2.55, 3.49, 6.82], [5.01, 1.95, 6.82], [4.45, 3.79, 6.73], [1.99, 1.64, 6.73], [2.39, 0.88, 8.08], [4.85, 4.56, 8.08], [4.11, 0.65, 8.1], [1.65, 4.79, 8.1], [2.0, 1.65, 9.46], [4.46, 3.79, 9.46], [4.92, 1.85, 9.68], [2.47, 3.58, 9.68], [2.46, 0.87, 11.23], [4.92, 4.57, 11.23], [4.45, 1.07, 11.44], [1.99, 4.37, 11.44], [2.4, 3.59, 12.78], [4.86, 1.85, 12.78], [4.1, 3.36, 12.78], [1.64, 2.08, 12.78], [1.99, 4.37, 14.12], [4.45, 1.07, 14.12], [4.92, 4.57, 14.31], [2.46, 0.87, 14.31], [2.46, 3.58, 15.9], [4.92, 1.85, 15.9], [4.45, 3.79, 16.09], [1.99, 1.65, 16.09], [2.4, 0.87, 17.44], [4.86, 4.57, 17.44], [4.1, 0.64, 17.44], [1.64, 4.79, 17.44], [2.0, 1.65, 18.78], [4.44, 3.77, 18.77], [4.9, 1.84, 18.99], [2.45, 3.58, 18.97], [2.43, 0.87, 20.59], [4.93, 4.57, 20.5], [4.43, 1.05, 20.76], [1.97, 4.37, 20.74], [2.38, 3.59, 22.1], [4.83, 1.84, 22.12], [4.1, 3.37, 22.06], [1.65, 2.07, 22.17], [2.04, 4.41, 23.43], [4.47, 1.12, 23.5], [5.04, 4.7, 23.24], [2.59, 0.77, 23.89], [2.55, 8.92, 6.82], [5.01, 7.39, 6.82], [4.45, 9.23, 6.73], [1.99, 7.08, 6.73], [2.39, 6.32, 8.08], [4.85, 10.0, 8.08], [4.11, 6.09, 8.1], [1.65, 10.23, 8.1], [2.0, 7.09, 9.46], [4.46, 9.23, 9.46], [4.92, 7.29, 9.68], [2.47, 9.02, 9.68], [2.46, 6.3, 11.23], [4.92, 10.01, 11.23], [4.45, 6.5, 11.44], [1.99, 9.81, 11.44], [2.4, 9.02, 12.78], [4.86, 7.29, 12.78], [4.1, 8.8, 12.78], [1.64, 7.51, 12.78], [1.99, 9.81, 14.12], [4.45, 6.5, 14.12], [4.92, 10.01, 14.31], [2.46, 6.3, 14.31], [2.46, 9.02, 15.9], [4.92, 7.29, 15.9], [4.45, 9.22, 16.09], [1.99, 7.09, 16.09], [2.4, 6.31, 17.44], [4.86, 10.01, 17.44], [4.1, 6.08, 17.44], [1.64, 10.23, 17.44], [1.98, 7.1, 18.77], [4.44, 9.21, 18.77], [4.91, 7.29, 18.98], [2.44, 9.03, 18.98], [2.44, 6.3, 20.51], [4.91, 10.0, 20.5], [4.45, 6.5, 20.74], [1.97, 9.81, 20.74], [2.36, 9.07, 22.12], [4.86, 7.28, 22.11], [4.09, 8.79, 22.06], [1.61, 7.53, 22.1], [2.03, 9.82, 23.47], [4.45, 6.51, 23.46], [4.9, 10.15, 23.25], [2.56, 6.25, 23.26], [7.47, 3.49, 6.82], [0.09, 1.95, 6.82], [9.37, 3.79, 6.73], [6.91, 1.64, 6.73], [7.31, 0.88, 8.08], [9.77, 4.56, 8.08], [9.03, 0.65, 8.1], [6.57, 4.79, 8.1], [6.92, 1.65, 9.46], [9.38, 3.79, 9.46], [0.0, 1.85, 9.68], [7.39, 3.58, 9.68], [7.38, 0.87, 11.23], [9.84, 4.57, 11.23], [9.37, 1.07, 11.44], [6.91, 4.37, 11.44], [7.32, 3.59, 12.78], [9.78, 1.85, 12.78], [9.02, 3.36, 12.78], [6.56, 2.08, 12.78], [6.91, 4.37, 14.12], [9.37, 1.07, 14.12], [9.84, 4.57, 14.31], [7.38, 0.87, 14.31], [7.38, 3.58, 15.9], [9.84, 1.85, 15.9], [9.37, 3.79, 16.09], [6.91, 1.65, 16.09], [7.32, 0.87, 17.44], [9.78, 4.57, 17.44], [9.02, 0.64, 17.44], [6.56, 4.79, 17.44], [6.89, 1.66, 18.77], [9.36, 3.78, 18.78], [0.01, 1.86, 18.96], [7.38, 3.59, 18.99], [7.39, 0.87, 20.5], [9.81, 4.57, 20.56], [9.38, 1.08, 20.72], [6.91, 4.38, 20.76], [7.32, 3.61, 22.14], [9.79, 1.83, 22.1], [9.03, 3.36, 22.13], [6.55, 2.08, 22.06], [6.89, 4.33, 23.5], [9.33, 1.0, 23.39], [9.83, 4.52, 23.67], [7.43, 0.76, 23.23], [7.47, 8.92, 6.82], [0.09, 7.39, 6.82], [9.37, 9.23, 6.73], [6.91, 7.08, 6.73], [7.31, 6.32, 8.08], [9.77, 10.0, 8.08], [9.03, 6.09, 8.1], [6.57, 10.23, 8.1], [6.92, 7.09, 9.46], [9.38, 9.23, 9.46], [0.0, 7.29, 9.68], [7.39, 9.02, 9.68], [7.38, 6.3, 11.23], [9.84, 10.01, 11.23], [9.37, 6.5, 11.44], [6.91, 9.81, 11.44], [7.32, 9.02, 12.78], [9.78, 7.29, 12.78], [9.02, 8.8, 12.78], [6.56, 7.51, 12.78], [6.91, 9.81, 14.12], [9.37, 6.5, 14.12], [9.84, 10.01, 14.31], [7.38, 6.3, 14.31], [7.38, 9.02, 15.9], [9.84, 7.29, 15.9], [9.37, 9.22, 16.09], [6.91, 7.09, 16.09], [7.32, 6.31, 17.44], [9.78, 10.01, 17.44], [9.02, 6.08, 17.44], [6.56, 10.23, 17.44], [6.9, 7.09, 18.78], [9.36, 9.22, 18.78], [9.83, 7.3, 18.97], [7.38, 9.02, 18.98], [7.37, 6.31, 20.57], [9.82, 10.0, 20.57], [9.36, 6.51, 20.72], [6.9, 9.8, 20.76], [7.3, 9.0, 22.12], [9.72, 7.26, 22.11], [9.0, 8.8, 22.13], [6.56, 7.49, 22.14], [6.82, 9.8, 23.45], [9.32, 6.45, 23.42], [0.09, 9.95, 23.73], [7.38, 6.2, 23.84], [4.85, 1.4, 44.32], [4.73, 6.88, 44.31], [4.3, 9.23, 44.47], [5.28, 3.74, 44.47], [2.22, 9.78, 44.01], [7.35, 4.33, 44.01], [7.16, 7.13, 43.77], [2.63, 5.85, 43.48], [2.42, 1.66, 43.78], [6.96, 0.41, 43.48], [1.26, 8.05, 42.47], [6.02, 5.62, 42.02], [3.56, 0.19, 42.0], [8.32, 2.61, 42.47], [9.06, 9.46, 42.12], [0.52, 4.02, 42.12], [5.42, 9.52, 42.25], [4.16, 4.08, 42.27], [2.31, 1.22, 42.22], [7.24, 1.39, 42.22], [7.27, 6.67, 42.23], [2.34, 6.83, 42.23], [8.59, 5.74, 41.94], [3.74, 7.63, 41.86], [5.84, 2.19, 41.85], [0.99, 0.3, 41.93], [1.91, 5.83, 40.99], [7.19, 7.93, 41.2], [7.67, 0.39, 40.98], [2.38, 2.5, 41.21], [7.21, 4.0, 40.41], [2.37, 9.43, 40.41], [9.71, 1.24, 39.77], [4.75, 1.33, 39.79], [4.83, 6.77, 39.79], [9.7, 6.68, 39.77], [9.69, 9.17, 39.79], [4.7, 4.28, 39.74], [4.89, 9.72, 39.74], [9.72, 3.73, 39.79], [7.25, 9.47, 39.17], [2.33, 4.03, 39.17], [2.6, 7.75, 38.63], [7.52, 5.75, 38.63], [6.98, 2.31, 38.63], [2.06, 0.31, 38.63], [5.97, 7.74, 37.62], [1.05, 5.76, 37.62], [8.53, 0.32, 37.62], [3.6, 2.31, 37.62], [4.17, 9.47, 37.36], [5.41, 4.03, 37.36], [0.49, 9.47, 37.36], [9.09, 4.03, 37.36], [7.25, 1.32, 37.36], [2.33, 1.31, 37.36], [2.33, 6.75, 37.36], [7.25, 6.75, 37.36], [3.6, 5.76, 37.1], [8.52, 7.74, 37.1], [1.05, 2.3, 37.1], [5.98, 0.32, 37.11], [6.98, 5.75, 36.09], [2.06, 7.75, 36.1], [2.6, 0.32, 36.09], [7.52, 2.31, 36.09], [2.33, 4.03, 35.55], [7.25, 9.47, 35.55], [4.79, 1.26, 34.94], [9.71, 1.37, 34.93], [9.71, 6.8, 34.94], [4.79, 6.7, 34.93], [4.79, 9.15, 34.94], [9.71, 4.35, 34.93], [9.71, 9.79, 34.93], [4.79, 3.71, 34.93], [2.33, 9.47, 34.31], [7.25, 4.03, 34.31], [7.52, 7.75, 33.78], [2.6, 5.75, 33.78], [2.06, 2.31, 33.77], [6.98, 0.31, 33.77], [1.05, 7.74, 32.77], [5.97, 5.76, 32.76], [3.61, 0.32, 32.77], [8.52, 2.31, 32.77], [9.09, 9.47, 32.51], [0.49, 4.03, 32.51], [5.41, 9.47, 32.51], [4.17, 4.03, 32.51], [2.33, 1.32, 32.5], [7.25, 1.31, 32.51], [7.25, 6.75, 32.51], [2.33, 6.75, 32.51], [8.52, 5.76, 32.25], [3.6, 7.74, 32.25], [5.97, 2.3, 32.24], [1.06, 0.32, 32.25], [2.06, 5.75, 31.24], [6.98, 7.75, 31.24], [7.52, 0.32, 31.24], [2.6, 2.31, 31.23], [7.2, 4.03, 30.71], [2.38, 9.46, 30.71], [9.7, 1.32, 30.11], [4.77, 1.36, 30.08], [4.82, 6.79, 30.09], [9.73, 6.75, 30.1], [9.82, 9.25, 30.13], [4.81, 4.32, 30.08], [4.77, 9.76, 30.09], [9.6, 3.82, 30.14], [7.25, 9.49, 29.46], [2.35, 4.06, 29.45], [2.74, 7.66, 29.03], [7.22, 5.56, 28.42], [6.85, 2.24, 29.03], [2.35, 0.12, 28.42], [5.93, 7.84, 27.87], [1.0, 5.88, 27.97], [8.58, 0.44, 27.99], [3.66, 2.39, 27.83], [4.13, 9.42, 27.7], [5.47, 3.98, 27.65], [0.5, 9.5, 27.73], [9.06, 4.06, 27.75], [7.17, 1.28, 27.74], [2.37, 1.47, 27.5], [2.41, 6.71, 27.73], [7.2, 6.9, 27.5], [3.51, 5.53, 27.48], [8.52, 7.82, 27.86], [1.07, 2.4, 27.87], [6.06, 0.1, 27.53], [7.3, 6.68, 25.87], [2.21, 7.79, 26.53], [2.22, 1.22, 25.87], [7.36, 2.33, 26.53], [2.39, 3.93, 25.83], [7.15, 9.37, 25.86], [9.54, 1.6, 25.74], [0.03, 7.04, 25.72], [0.08, 4.14, 25.54], [9.39, 9.58, 25.52]], "relaxed_positions_A": [[2.55, 3.49, 6.82], [5.01, 1.95, 6.82], [4.45, 3.79, 6.73], [1.99, 1.64, 6.73], [2.39, 0.88, 8.08], [4.85, 4.56, 8.08], [4.11, 0.65, 8.1], [1.65, 4.79, 8.1], [2.0, 1.65, 9.46], [4.46, 3.79, 9.46], [4.92, 1.85, 9.68], [2.47, 3.58, 9.68], [2.46, 0.87, 11.23], [4.92, 4.57, 11.23], [4.45, 1.07, 11.44], [1.99, 4.37, 11.44], [2.4, 3.59, 12.78], [4.86, 1.85, 12.78], [4.1, 3.36, 12.78], [1.64, 2.08, 12.78], [1.99, 4.37, 14.12], [4.45, 1.07, 14.12], [4.92, 4.57, 14.31], [2.46, 0.87, 14.31], [2.46, 3.58, 15.9], [4.92, 1.85, 15.9], [4.45, 3.79, 16.09], [1.99, 1.65, 16.09], [2.4, 0.87, 17.44], [4.86, 4.57, 17.44], [4.1, 0.64, 17.44], [1.64, 4.79, 17.44], [2.0, 1.65, 18.79], [4.44, 3.78, 18.78], [4.9, 1.84, 18.98], [2.45, 3.58, 18.97], [2.44, 0.87, 20.6], [4.94, 4.58, 20.5], [4.44, 1.06, 20.76], [1.98, 4.37, 20.74], [2.39, 3.59, 22.1], [4.84, 1.85, 22.12], [4.1, 3.37, 22.06], [1.64, 2.07, 22.17], [2.05, 4.41, 23.45], [4.48, 1.13, 23.51], [5.03, 4.69, 23.28], [2.59, 0.77, 23.88], [2.55, 8.92, 6.82], [5.01, 7.39, 6.82], [4.45, 9.23, 6.73], [1.99, 7.08, 6.73], [2.39, 6.32, 8.08], [4.85, 10.0, 8.08], [4.11, 6.09, 8.1], [1.65, 10.23, 8.1], [2.0, 7.09, 9.46], [4.46, 9.23, 9.46], [4.92, 7.29, 9.68], [2.47, 9.02, 9.68], [2.46, 6.3, 11.23], [4.92, 10.01, 11.23], [4.45, 6.5, 11.44], [1.99, 9.81, 11.44], [2.4, 9.02, 12.78], [4.86, 7.29, 12.78], [4.1, 8.8, 12.78], [1.64, 7.51, 12.78], [1.99, 9.81, 14.12], [4.45, 6.5, 14.12], [4.92, 10.01, 14.31], [2.46, 6.3, 14.31], [2.46, 9.02, 15.9], [4.92, 7.29, 15.9], [4.45, 9.22, 16.09], [1.99, 7.09, 16.09], [2.4, 6.31, 17.44], [4.86, 10.01, 17.44], [4.1, 6.08, 17.44], [1.64, 10.23, 17.44], [1.99, 7.1, 18.78], [4.44, 9.21, 18.77], [4.92, 7.29, 18.97], [2.44, 9.03, 18.98], [2.45, 6.3, 20.52], [4.92, 10.01, 20.5], [4.45, 6.5, 20.75], [1.97, 9.81, 20.74], [2.37, 9.07, 22.12], [4.86, 7.28, 22.12], [4.09, 8.79, 22.05], [1.61, 7.53, 22.09], [2.04, 9.82, 23.48], [4.45, 6.53, 23.48], [4.9, 10.14, 23.25], [2.55, 6.27, 23.29], [7.47, 3.49, 6.82], [0.09, 1.95, 6.82], [9.37, 3.79, 6.73], [6.91, 1.64, 6.73], [7.31, 0.88, 8.08], [9.77, 4.56, 8.08], [9.03, 0.65, 8.1], [6.57, 4.79, 8.1], [6.92, 1.65, 9.46], [9.38, 3.79, 9.46], [0.0, 1.85, 9.68], [7.39, 3.58, 9.68], [7.38, 0.87, 11.23], [9.84, 4.57, 11.23], [9.37, 1.07, 11.44], [6.91, 4.37, 11.44], [7.32, 3.59, 12.78], [9.78, 1.85, 12.78], [9.02, 3.36, 12.78], [6.56, 2.08, 12.78], [6.91, 4.37, 14.12], [9.37, 1.07, 14.12], [9.84, 4.57, 14.31], [7.38, 0.87, 14.31], [7.38, 3.58, 15.9], [9.84, 1.85, 15.9], [9.37, 3.79, 16.09], [6.91, 1.65, 16.09], [7.32, 0.87, 17.44], [9.78, 4.57, 17.44], [9.02, 0.64, 17.44], [6.56, 4.79, 17.44], [6.9, 1.66, 18.77], [9.37, 3.79, 18.78], [0.01, 1.86, 18.96], [7.39, 3.59, 18.98], [7.4, 0.87, 20.5], [9.82, 4.58, 20.57], [9.39, 1.09, 20.72], [6.92, 4.37, 20.75], [7.32, 3.61, 22.13], [9.79, 1.84, 22.1], [9.03, 3.37, 22.13], [6.55, 2.08, 22.06], [6.89, 4.34, 23.49], [9.33, 1.01, 23.4], [9.84, 4.52, 23.67], [7.42, 0.77, 23.27], [7.47, 8.92, 6.82], [0.09, 7.39, 6.82], [9.37, 9.23, 6.73], [6.91, 7.08, 6.73], [7.31, 6.32, 8.08], [9.77, 10.0, 8.08], [9.03, 6.09, 8.1], [6.57, 10.23, 8.1], [6.92, 7.09, 9.46], [9.38, 9.23, 9.46], [0.0, 7.29, 9.68], [7.39, 9.02, 9.68], [7.38, 6.3, 11.23], [9.84, 10.01, 11.23], [9.37, 6.5, 11.44], [6.91, 9.81, 11.44], [7.32, 9.02, 12.78], [9.78, 7.29, 12.78], [9.02, 8.8, 12.78], [6.56, 7.51, 12.78], [6.91, 9.81, 14.12], [9.37, 6.5, 14.12], [9.84, 10.01, 14.31], [7.38, 6.3, 14.31], [7.38, 9.02, 15.9], [9.84, 7.29, 15.9], [9.37, 9.22, 16.09], [6.91, 7.09, 16.09], [7.32, 6.31, 17.44], [9.78, 10.01, 17.44], [9.02, 6.08, 17.44], [6.56, 10.23, 17.44], [6.91, 7.09, 18.79], [9.37, 9.23, 18.79], [9.83, 7.3, 18.97], [7.38, 9.01, 18.97], [7.38, 6.31, 20.58], [9.82, 10.01, 20.58], [9.36, 6.52, 20.73], [6.91, 9.8, 20.76], [7.3, 9.0, 22.12], [9.73, 7.27, 22.11], [9.0, 8.8, 22.13], [6.56, 7.49, 22.14], [6.82, 9.8, 23.46], [9.34, 6.46, 23.42], [0.09, 9.95, 23.72], [7.4, 6.2, 23.82], [4.85, 1.4, 44.32], [4.73, 6.88, 44.31], [4.29, 9.22, 44.47], [5.28, 3.73, 44.47], [2.22, 9.78, 44.01], [7.34, 4.32, 44.01], [7.15, 7.12, 43.77], [2.63, 5.85, 43.48], [2.42, 1.65, 43.78], [6.95, 0.4, 43.48], [1.25, 8.04, 42.47], [6.01, 5.62, 42.02], [3.56, 0.19, 42.0], [8.32, 2.6, 42.47], [9.06, 9.45, 42.12], [0.51, 4.02, 42.12], [5.42, 9.52, 42.25], [4.15, 4.07, 42.27], [2.3, 1.22, 42.22], [7.24, 1.39, 42.22], [7.27, 6.66, 42.23], [2.34, 6.83, 42.23], [8.59, 5.74, 41.94], [3.74, 7.63, 41.86], [5.84, 2.18, 41.85], [0.98, 0.3, 41.93], [1.91, 5.83, 40.99], [7.18, 7.92, 41.2], [7.66, 0.39, 40.98], [2.38, 2.5, 41.21], [7.21, 3.99, 40.41], [2.36, 9.43, 40.41], [9.71, 1.24, 39.77], [4.74, 1.33, 39.79], [4.83, 6.77, 39.79], [9.7, 6.68, 39.77], [9.69, 9.16, 39.79], [4.69, 4.28, 39.74], [4.88, 9.71, 39.74], [9.72, 3.72, 39.79], [7.25, 9.46, 39.17], [2.33, 4.03, 39.17], [2.6, 7.74, 38.63], [7.52, 5.75, 38.63], [6.98, 2.31, 38.63], [2.06, 0.31, 38.63], [5.97, 7.73, 37.62], [1.05, 5.76, 37.62], [8.52, 0.31, 37.62], [3.6, 2.3, 37.62], [4.16, 9.46, 37.36], [5.41, 4.03, 37.36], [0.49, 9.46, 37.36], [9.08, 4.02, 37.36], [7.25, 1.31, 37.36], [2.33, 1.3, 37.36], [2.33, 6.75, 37.36], [7.25, 6.74, 37.36], [3.6, 5.75, 37.1], [8.52, 7.74, 37.1], [1.05, 2.3, 37.1], [5.97, 0.32, 37.11], [6.98, 5.75, 36.09], [2.06, 7.75, 36.1], [2.6, 0.31, 36.09], [7.52, 2.3, 36.09], [2.33, 4.02, 35.55], [7.25, 9.46, 35.55], [4.79, 1.25, 34.94], [9.71, 1.36, 34.93], [9.71, 6.8, 34.94], [4.79, 6.69, 34.93], [4.79, 9.15, 34.94], [9.71, 4.34, 34.93], [9.71, 9.78, 34.94], [4.79, 3.71, 34.93], [2.33, 9.46, 34.32], [7.25, 4.03, 34.31], [7.52, 7.74, 33.78], [2.6, 5.75, 33.78], [2.06, 2.31, 33.77], [6.98, 0.31, 33.77], [1.05, 7.73, 32.77], [5.97, 5.76, 32.76], [3.6, 0.31, 32.77], [8.52, 2.3, 32.77], [9.08, 9.46, 32.51], [0.49, 4.03, 32.51], [5.41, 9.46, 32.51], [4.16, 4.02, 32.51], [2.33, 1.31, 32.51], [7.25, 1.3, 32.51], [7.25, 6.75, 32.51], [2.33, 6.74, 32.51], [8.52, 5.75, 32.25], [3.6, 7.74, 32.25], [5.97, 2.3, 32.24], [1.05, 0.32, 32.25], [2.06, 5.75, 31.24], [6.98, 7.75, 31.24], [7.52, 0.31, 31.24], [2.6, 2.3, 31.23], [7.19, 4.03, 30.71], [2.37, 9.47, 30.71], [9.69, 1.32, 30.11], [4.77, 1.36, 30.06], [4.81, 6.79, 30.07], [9.73, 6.75, 30.1], [9.81, 9.26, 30.13], [4.8, 4.3, 30.09], [4.76, 9.74, 30.1], [9.6, 3.83, 30.15], [7.25, 9.49, 29.46], [2.34, 4.05, 29.45], [2.72, 7.67, 29.03], [7.2, 5.55, 28.44], [6.87, 2.25, 29.03], [2.35, 0.11, 28.43], [5.93, 7.84, 27.88], [1.0, 5.86, 27.98], [8.57, 0.43, 27.99], [3.65, 2.39, 27.85], [4.11, 9.41, 27.7], [5.46, 3.97, 27.64], [0.49, 9.5, 27.73], [9.05, 4.05, 27.76], [7.17, 1.27, 27.75], [2.36, 1.46, 27.51], [2.4, 6.71, 27.73], [7.2, 6.9, 27.51], [3.52, 5.53, 27.51], [8.52, 7.8, 27.88], [1.06, 2.39, 27.89], [6.05, 0.09, 27.57], [7.31, 6.67, 25.88], [2.2, 7.76, 26.52], [2.21, 1.23, 25.88], [7.34, 2.31, 26.52], [2.37, 3.93, 25.85], [7.13, 9.36, 25.87], [9.53, 1.58, 25.75], [0.02, 7.01, 25.74], [0.07, 4.14, 25.56], [9.38, 9.57, 25.52]], "largest_force_eV_per_A": 0.056}, "notes_on_the_results": {"warnings": ["Sr₃SiO₅'s bare levels, and so the dipole, are those of its partly filled plane, and may be far from a real surface's. So may the line-up, where the crystals hardly bond."]}, "run_times": ["structure search with the learned potential PET-MAD and D3 (336 atoms): 1,445 s on 16 vCPUs (AMD EPYC).", "r²SCAN+rVV10 potentials and edges of a bulk crystal in our DFT code, 2 runs (12 to 36 atoms): 5 to 10 s each on 16 vCPUs (AMD EPYC).", "HSE06 band edges of a bulk crystal in our DFT code (12 atoms): 9 s on 16 vCPUs (AMD EPYC).", "HSE06 band edges of a bulk crystal in our DFT code (36 atoms): 8 s on 60 vCPUs (AMD EPYC).", "r²SCAN+rVV10 relaxation of a slab in our DFT code, 5 runs (144 to 336 atoms): 146 to 974 s each on 16 vCPUs (Intel Xeon).", "r²SCAN+rVV10 single point of a slab in our DFT code, 5 runs (144 to 336 atoms): 81 to 359 s each on 16 vCPUs (Intel Xeon)."]}